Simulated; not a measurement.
{"series": "Pairs of Sc on a site of Hf with a defect on a site of Zr in polar Hf0.5Zr0.5O2 with its cations ordered, at the charge -2", "what_changes": "the partner", "about": "These values are gathered from the members' own records, and the series may have further members that aren't given here. A pair of members is compared in the methods that have both. The methods disagree on it if two put it in opposite orders, each by more than any stated margin, and it's otherwise too close to tell if one is within that margin. Signs are counted likewise. A percentage is null where the mean size is within the margin. Agreement between methods doesn't show that they're right.", "quantities": [{"quantity": "the relaxation volume with the Fermi level tied to the valence band's edge, in Å³", "methods_and_checks": ["Plane-wave PAW DFT, from supercells' stresses, with each method on its own lattice. Against measurements, and as a share of their mean size, HSE06 missed the volumes of 12 dopants in Si, Ge, GaAs and diamond by 20% on average, the pressure shifts of 16 levels in Si, Ge, GaAs and InP by 19%, and the traceless dipoles of 6 defects in Si and diamond by 26%, with every clear sign right. Most of those levels' shifts are largely the band's own. No other host was checked, and so no oxide or nitride."], "members": [{"member": "La on a site of Zr", "note": "In the search this pair lay above its separated parts at every Fermi level, so it isn't bound, and would last only while they can't move.", "HSE06": 14.6, "DD-r²SCAN": 14.7, "r²SCAN": 14.7}, {"member": "Y on a site of Zr", "note": "In the search this pair lay above its separated parts at every Fermi level, so it isn't bound, and would last only while they can't move.", "HSE06": 7.9, "DD-r²SCAN": 8.1, "r²SCAN": 7.9}], "agreement": {"margin": 0.7, "all methods": {"on_each_member's_sign": {"agree": 2, "disagree": 0}, "on_each_pair's_order": {"agree": 1, "disagree": 0}}, "DD-r²SCAN against HSE06": {"on_each_member's_sign": {"agree": 2, "disagree": 0}, "on_each_pair's_order": {"agree": 1, "disagree": 0}, "mean_difference": 0.15, "mean_absolute_difference_as_percent_of_the_mean_size": 1.3, "mean_absolute_difference_in_changes_between_members_as_percent_of_their_mean_size": 1.5}, "r²SCAN against HSE06": {"on_each_member's_sign": {"agree": 2, "disagree": 0}, "on_each_pair's_order": {"agree": 1, "disagree": 0}, "mean_difference": 0.05, "mean_absolute_difference_as_percent_of_the_mean_size": 0.4, "mean_absolute_difference_in_changes_between_members_as_percent_of_their_mean_size": 1.5}}}]}